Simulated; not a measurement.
{"step": "CH2NH2* → CH2NH* + H*", "face": "Ni₂Al₃(10-11)", "method": "r²SCAN+rVV10 single points in two plane-wave PAW programs, our DFT code and VASP 6.6.1 (at 600 eV, mostly on its GW or hard potentials, with real-space projectors and from a rough start in RPBE), on a saddle and the minima on its two sides, as rev-vdW-DF2 made them from a learned potential's path. They share the slab of 90 atoms, the k-mesh and the smearing. Both values are without spin, so that they can be compared. rev-vdW-DF2 found no moment at the saddle, though r²SCAN may have a lower, magnetic state. The minima needn't be the lowest states of the reactants and products, and a star marks what is adsorbed. This tests the programs, and says nothing of the functional's own error.", "bonded": {"before": "C to 1 Al; N to 1 Al", "top": "C to 1 Al; N to 1 Al; H to 1 Al", "after": "C to 1 Al; N to 1 Al; H to 1 Al"}, "top_above_the_minimum_before_it_eV": {"our DFT code": 1.204, "VASP": 1.192, "difference": "0.012 eV, 1.0% of their mean size"}, "top_above_the_minimum_after_it_eV": {"our DFT code": 0.825, "VASP": 0.818, "difference": "0.007 eV, 0.9% of their mean size"}, "run_times": ["r²SCAN+rVV10 single point on a slab in our DFT code, with a search for lower electronic states, 3 runs (96 atoms): 142 to 267 s each on 16 vCPUs (AMD EPYC, Intel Xeon)."]}